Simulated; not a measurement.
{"material": "C2/c CaAl₄O₇(100) on P4₂/mnm MgF₂(101)", "family": "junctions of semiconductors and insulators", "design": {"substrate": "MgF2", "film": "CaAl4O7", "fit": 1}, "method": "One abrupt interface between two stoichiometric slabs in vacuum, at 0 K, with the film strained to the substrate. Indices are on the axes of each space group's standard setting. Each crystal was relaxed beforehand in r²SCAN+rVV10 in VASP. The learned potential PET-MAD ranked its faces and endings, and with D3 chose the arrangement, and but for magnetic metals and some other magnets set the film's thinning and inner displacements and each slab's far face, which DFT holds as they are. r²SCAN+rVV10 in our DFT code (PAW, 480 eV, dipole correction) relaxed up to 6 Å on each side of the interface, and the same atoms of each slab alone, for up to three pairs of endings. The values are those of the pair with the highest work of separation less the cost of its two cuts, which is the potential's less what the bare slabs gain in DFT. Band edges are those of the unstrained bulk crystals in HSE06, plus any spin–orbit shift from r²SCAN in VASP, lined up by the atoms' potentials in each slab's middle, and followed to the interface along any field there.", "check_against_measurements": {"summary": "The valence offsets were compared with published measurements on 103 pairs, whatever face was measured, and the conduction offsets on 40, many of them derived from measured gaps. They were 0.91 and 0.93 eV off (root mean square). Half of the valence offsets were within 0.38 eV, but 19 missed by over 1 eV, and the worst by 3.9 eV. Sorted afterwards, those with a face that is said to be made neutral by a partly filled plane, or with a warning of a field, did no better than predicting no change, and those with a gap of over 6 eV were about 1.2 eV off. The work and the dipole are unchecked. About a fifth of the library was added after this comparison: most of its magnets, ordered alloys and semimetals, every crystal of over 24 atoms, and those with Pr, Nd or a noble gas.", "properties": {"valence offset": {"bar": "missed, with a mean error in a change of 0.92 eV, against a bar of 0.35 and 1.76 for predicting no change", "least_change_taken_as_resolved": "0.95 eV"}, "conduction offset": {"bar": "missed, with a mean error in a change of 0.70 eV, against a bar of 0.35 and 1.42 for predicting no change", "least_change_taken_as_resolved": "0.95 eV"}}}, "warnings": ["Nothing tests how far the two crystals would react in time, or whether this interface could be grown. Other faces, endings or oxygen contents can give very different values."], "caution": "Some of these results are doubtful; see the notes after them.", "substrate": {"formula": "MgF2", "space_group": "P4_2/mnm", "lattice_lengths_A": [4.586, 4.586, 3.027], "face": "(101)", "cells_in_the_ending": 1, "outer_planes_before_relaxing": "F₂, Mg₂ at 0.8 Å, F₂ at 1.5 Å, F₂ at 2.5 Å", "on_the_relaxed_bare_face": "each element's outermost atom lies at a depth of 0.0 Å for F and 0.8 Å for Mg", "hse06_gap_eV": 9.63, "r2scan_rvv10_gap_without_spin_orbit_coupling_eV": 8.14, "spin_orbit_coupling_included": false, "bare_ionisation_energy_eV": 10.64, "bare_electron_affinity_eV": 1.01}, "film": {"formula": "CaAl4O7", "space_group": "C2/c", "lattice_lengths_A": [12.825, 8.862, 5.441], "face": "(100)", "cells_in_the_ending": 1, "outer_planes_before_relaxing": "CaO, Al₂O₄ at 1.4 Å, Al₂ at 2.0 Å, O₂ at 2.4 Å (the cut goes through a plane of Ca₂O₂, and leaves it partly filled, with CaO)", "on_the_relaxed_bare_face": "each element's outermost atom lies at a depth of 0.0 Å for O, 0.4 Å for Ca and 1.0 Å for Al", "note": "The lattice lengths are the unstrained crystal's, and the bare levels the strained film's.", "hse06_gap_eV": 5.88, "r2scan_rvv10_gap_without_spin_orbit_coupling_eV": 4.73, "spin_orbit_coupling_included": false, "bare_ionisation_energy_eV": 7.31, "bare_electron_affinity_eV": 1.43}, "fit": "1 cell of CaAl₄O₇(100) on 2 of MgF₂(101), with [001] along [10-1], in 50.4 Å² and 168 atoms; the film is strained by +3.5% and +1.0% in the plane and −1.6% along its normal", "values": {"valence_offset_eV": 2.41, "conduction_offset_eV": -1.34, "work_of_separation_J_per_m2": 1.0, "shortest_distance_across_A": 1.88, "interface_dipole_eV": -0.92, "alignment": "straddling (type I), with the lower conduction edge in CaAl₄O₇ and the higher valence edge in CaAl₄O₇"}, "standard_errors": {}, "definitions": {"valence_offset_eV": "The film's valence edge less the substrate's.", "conduction_offset_eV": "The film's conduction edge less the substrate's.", "work_of_separation_J_per_m2": "The energy to part the interface into two relaxed slabs, with the film still strained.", "shortest_distance_across_A": "The shortest distance between an atom of the substrate and one of the film.", "interface_dipole_eV": "How far joining raises the film's levels against the substrate's, from where a common vacuum level puts them."}, "search": ["the learned potential PET-MAD, with D3's dispersion, relaxed 32 placings, and has a work of separation of 1.06 J/m² for this one", "MgF₂ ends, before relaxing and in one cell of its face, in F₂, Mg₂ at 0.8 Å, F₂ at 1.5 Å, F₂ at 2.5 Å", "CaAl₄O₇ ends, before relaxing and in one cell of its face, in CaO, Al₂O₄ at 1.4 Å, Al₂ at 2.0 Å, O₂ at 2.4 Å (the cut goes through a plane of Ca₂O₂, and leaves it partly filled, with CaO)"], "other_endings": [], "bonding": "shortest distance across 1.88 Å (Al–F, the film's atom first); contacts within 1.17 times their covalent radii and 0.7 Å of both atoms' shortest: Al–F 2.0 per nm² at 1.88 Å, O–Mg 6.0 per nm² at 1.94–2.20 Å, Ca–F 2.0 per nm² at 2.29 Å", "structure": {"cell_A": [[0.0, 5.495, 0.0], [-9.173, 0.0, 0.0], [0.0, 0.0, 50.4]], "symbols": "F F Mg Mg F F F F Mg Mg F F F F Mg Mg F F F F Mg Mg F F F F Mg Mg F F F F Mg Mg F F F F Mg Mg F F F F Mg Mg F F F F Mg Mg F F F F Mg Mg F F F F Mg Mg F F F F Mg Mg F F F F Mg Mg F F F F Mg Mg F F F F Mg Mg F F F F Mg Mg F F Ca O O O O O Al Al Al Al O O O O Al Al Al Al O O O O Ca Ca O O O O O O Al Al Al Al O O O O Al Al Al Al O O O O Ca Ca O O O O O O Al Al Al Al O O O O Al Al Al Al O O O O Ca O", "substrate_atoms": 96, "positions_from_the_learned_potential_A": [[-3.21, 5.0, 6.55], [-3.68, 2.26, 6.55], [-4.46, 0.72, 7.34], [-2.42, 3.47, 7.34], [-1.4, 1.84, 8.01], [-0.9, 4.58, 8.01], [-3.2, 3.35, 9.13], [-3.68, 0.6, 9.13], [-4.61, 4.5, 9.84], [-2.27, 1.75, 9.84], [-1.4, 0.16, 10.61], [-0.9, 2.9, 10.61], [-3.2, 1.68, 11.62], [-3.68, 4.43, 11.62], [-4.59, 2.84, 12.38], [-2.29, 0.09, 12.38], [-1.39, 4.0, 13.15], [-0.9, 1.25, 13.15], [-3.2, 0.01, 14.14], [-3.68, 2.76, 14.14], [-4.59, 1.17, 14.91], [-2.29, 3.92, 14.91], [-1.39, 2.33, 15.67], [-0.9, 5.08, 15.67], [-3.2, 3.84, 16.67], [-3.68, 1.1, 16.67], [-4.59, 5.0, 17.43], [-2.29, 2.25, 17.43], [-1.39, 0.66, 18.2], [-0.9, 3.41, 18.2], [-3.2, 2.18, 19.2], [-3.68, 4.92, 19.2], [-4.59, 3.33, 19.96], [-2.29, 0.59, 19.96], [-1.38, 4.5, 20.7], [-0.86, 1.71, 20.72], [-3.19, 0.56, 21.72], [-3.71, 3.29, 21.72], [-4.65, 1.71, 22.47], [-2.27, 4.47, 22.43], [-1.36, 2.84, 23.08], [-0.85, 0.04, 23.29], [-3.21, 4.31, 24.15], [-3.72, 1.66, 24.17], [-4.52, 0.0, 24.9], [-2.23, 2.72, 24.76], [-1.62, 1.18, 25.64], [-1.18, 3.95, 25.72], [-7.79, 5.0, 6.55], [-8.26, 2.26, 6.55], [-9.04, 0.72, 7.34], [-7.01, 3.47, 7.34], [-5.99, 1.84, 8.01], [-5.48, 4.58, 8.01], [-7.78, 3.35, 9.13], [-8.27, 0.6, 9.13], [-0.02, 4.5, 9.84], [-6.86, 1.75, 9.84], [-5.98, 0.16, 10.61], [-5.48, 2.9, 10.61], [-7.78, 1.68, 11.62], [-8.27, 4.43, 11.62], [0.0, 2.84, 12.38], [-6.88, 0.09, 12.38], [-5.97, 4.0, 13.15], [-5.49, 1.25, 13.15], [-7.78, 0.01, 14.14], [-8.27, 2.76, 14.14], [0.0, 1.17, 14.91], [-6.88, 3.92, 14.91], [-5.97, 2.33, 15.67], [-5.49, 5.08, 15.67], [-7.78, 3.84, 16.67], [-8.27, 1.1, 16.67], [0.0, 5.0, 17.43], [-6.88, 2.25, 17.43], [-5.97, 0.66, 18.2], [-5.49, 3.41, 18.2], [-7.78, 2.18, 19.2], [-8.27, 4.92, 19.2], [0.0, 3.33, 19.96], [-6.88, 0.59, 19.96], [-6.0, 4.47, 20.74], [-5.52, 1.76, 20.72], [-7.75, 0.5, 21.79], [-8.26, 3.25, 21.77], [-9.13, 1.63, 22.53], [-6.9, 4.39, 22.58], [-6.03, 2.82, 23.41], [-5.45, 0.04, 23.18], [-7.72, 4.36, 24.56], [-8.4, 1.65, 24.46], [-0.1, 5.48, 25.25], [-6.93, 2.68, 25.31], [-6.07, 0.98, 25.53], [-5.04, 3.69, 26.09], [-2.55, 3.77, 43.34], [-0.45, 4.63, 43.85], [-4.16, 2.29, 42.9], [-4.62, 4.86, 43.08], [-2.25, 0.25, 42.24], [-7.0, 3.01, 42.98], [-0.59, 0.49, 42.62], [-8.55, 3.65, 42.81], [-3.93, 0.71, 42.27], [-5.43, 3.44, 42.47], [-0.51, 2.3, 42.17], [-8.5, 5.1, 41.74], [-4.46, 0.88, 40.58], [-5.26, 3.63, 40.63], [-0.94, 2.3, 40.29], [-8.48, 5.05, 40.01], [-4.22, 2.46, 39.74], [-5.34, 5.16, 39.67], [-2.52, 2.91, 39.85], [-6.98, 0.1, 39.37], [-0.58, 0.72, 39.61], [-8.94, 3.41, 39.59], [-7.51, 1.99, 38.22], [-1.91, 4.75, 38.23], [-5.01, 1.99, 38.22], [-4.43, 4.74, 38.23], [-8.84, 0.57, 36.85], [-0.58, 3.32, 36.85], [-6.96, 3.79, 36.79], [-2.46, 1.05, 36.79], [-5.28, 4.24, 36.77], [-4.15, 1.5, 36.76], [-8.51, 4.44, 36.28], [-0.92, 1.69, 36.28], [-5.2, 0.34, 35.89], [-4.22, 3.09, 35.89], [-8.82, 4.55, 34.51], [-0.62, 1.8, 34.52], [-5.51, 0.45, 34.13], [-3.93, 3.19, 34.12], [-8.74, 0.65, 33.63], [-0.69, 3.38, 33.64], [-7.05, 1.09, 33.61], [-2.38, 3.84, 33.61], [-5.18, 4.31, 33.56], [-4.27, 1.57, 33.55], [-2.92, 0.14, 32.18], [-6.5, 2.89, 32.18], [-0.42, 0.13, 32.18], [-9.01, 2.88, 32.18], [-4.22, 4.2, 30.8], [-5.04, 1.46, 30.84], [-2.27, 1.95, 30.4], [-6.98, 4.75, 30.98], [-0.57, 2.48, 30.62], [-8.63, 5.22, 30.77], [-3.9, 2.61, 30.14], [-5.5, 5.34, 30.31], [-0.37, 4.07, 29.81], [-8.61, 1.28, 29.87], [-4.33, 2.59, 28.36], [-5.5, 5.32, 28.55], [-0.8, 4.14, 28.04], [-8.39, 1.43, 28.08], [-4.22, 4.34, 27.65], [-5.39, 1.31, 27.49], [-2.51, 4.46, 28.15], [-6.95, 2.13, 27.43], [-0.5, 2.49, 27.74], [-8.99, 5.44, 27.35], [-2.29, 1.24, 27.83], [-4.03, 0.44, 26.72]], "relaxed_positions_A": [[-3.21, 5.0, 6.55], [-3.68, 2.26, 6.55], [-4.46, 0.72, 7.34], [-2.42, 3.47, 7.34], [-1.4, 1.84, 8.01], [-0.9, 4.58, 8.01], [-3.2, 3.35, 9.13], [-3.68, 0.6, 9.13], [-4.61, 4.5, 9.84], [-2.27, 1.75, 9.84], [-1.4, 0.16, 10.61], [-0.9, 2.9, 10.61], [-3.2, 1.68, 11.62], [-3.68, 4.43, 11.62], [-4.59, 2.84, 12.38], [-2.29, 0.09, 12.38], [-1.39, 4.0, 13.15], [-0.9, 1.25, 13.15], [-3.2, 0.01, 14.14], [-3.68, 2.76, 14.14], [-4.59, 1.17, 14.91], [-2.29, 3.92, 14.91], [-1.39, 2.33, 15.67], [-0.9, 5.08, 15.67], [-3.2, 3.84, 16.67], [-3.68, 1.1, 16.67], [-4.59, 5.0, 17.43], [-2.29, 2.25, 17.43], [-1.39, 0.66, 18.2], [-0.9, 3.41, 18.2], [-3.2, 2.18, 19.2], [-3.68, 4.92, 19.2], [-4.59, 3.33, 19.96], [-2.29, 0.59, 19.96], [-1.39, 4.5, 20.7], [-0.85, 1.71, 20.72], [-3.19, 0.56, 21.71], [-3.71, 3.29, 21.72], [-4.66, 1.71, 22.47], [-2.28, 4.47, 22.44], [-1.38, 2.83, 23.08], [-0.84, 0.04, 23.29], [-3.21, 4.31, 24.16], [-3.72, 1.65, 24.16], [-4.52, -0.0, 24.9], [-2.23, 2.71, 24.77], [-1.62, 1.17, 25.64], [-1.16, 3.95, 25.69], [-7.79, 5.0, 6.55], [-8.26, 2.26, 6.55], [-9.04, 0.72, 7.34], [-7.01, 3.47, 7.34], [-5.99, 1.84, 8.01], [-5.48, 4.58, 8.01], [-7.78, 3.35, 9.13], [-8.27, 0.6, 9.13], [-0.02, 4.5, 9.84], [-6.86, 1.75, 9.84], [-5.98, 0.16, 10.61], [-5.48, 2.9, 10.61], [-7.78, 1.68, 11.62], [-8.27, 4.43, 11.62], [0.0, 2.84, 12.38], [-6.88, 0.09, 12.38], [-5.97, 4.0, 13.15], [-5.49, 1.25, 13.15], [-7.78, 0.01, 14.14], [-8.27, 2.76, 14.14], [0.0, 1.17, 14.91], [-6.88, 3.92, 14.91], [-5.97, 2.33, 15.67], [-5.49, 5.08, 15.67], [-7.78, 3.84, 16.67], [-8.27, 1.1, 16.67], [0.0, 5.0, 17.43], [-6.88, 2.25, 17.43], [-5.97, 0.66, 18.2], [-5.49, 3.41, 18.2], [-7.78, 2.18, 19.2], [-8.27, 4.92, 19.2], [0.0, 3.33, 19.96], [-6.88, 0.59, 19.96], [-6.0, 4.47, 20.74], [-5.52, 1.76, 20.72], [-7.74, 0.51, 21.79], [-8.26, 3.25, 21.77], [-9.13, 1.63, 22.54], [-6.9, 4.39, 22.59], [-6.03, 2.82, 23.41], [-5.45, 0.03, 23.17], [-7.72, 4.36, 24.56], [-8.4, 1.65, 24.46], [-0.09, 5.48, 25.26], [-6.93, 2.68, 25.31], [-6.07, 0.97, 25.52], [-5.03, 3.69, 26.09], [-2.56, 3.77, 43.36], [-0.46, 4.63, 43.86], [-4.16, 2.29, 42.91], [-4.63, 4.85, 43.1], [-2.26, 0.24, 42.25], [-7.01, 3.01, 42.99], [-0.59, 0.48, 42.63], [-8.55, 3.65, 42.82], [-3.94, 0.71, 42.28], [-5.43, 3.43, 42.48], [-0.52, 2.3, 42.18], [-8.5, 5.1, 41.75], [-4.46, 0.88, 40.59], [-5.27, 3.62, 40.64], [-0.94, 2.3, 40.3], [-8.49, 5.05, 40.02], [-4.23, 2.46, 39.75], [-5.34, 5.15, 39.68], [-2.53, 2.91, 39.86], [-6.98, 0.1, 39.38], [-0.59, 0.72, 39.62], [-8.94, 3.41, 39.61], [-7.52, 1.99, 38.24], [-1.92, 4.75, 38.24], [-5.01, 1.99, 38.23], [-4.43, 4.74, 38.24], [-8.84, 0.57, 36.86], [-0.58, 3.32, 36.87], [-6.97, 3.79, 36.8], [-2.47, 1.04, 36.8], [-5.28, 4.24, 36.78], [-4.15, 1.5, 36.77], [-8.51, 4.44, 36.29], [-0.92, 1.69, 36.29], [-5.21, 0.34, 35.9], [-4.22, 3.09, 35.9], [-8.82, 4.55, 34.53], [-0.62, 1.8, 34.53], [-5.51, 0.44, 34.14], [-3.93, 3.19, 34.14], [-8.74, 0.64, 33.65], [-0.7, 3.38, 33.66], [-7.06, 1.09, 33.63], [-2.38, 3.84, 33.63], [-5.18, 4.31, 33.57], [-4.27, 1.56, 33.57], [-2.93, 0.13, 32.19], [-6.5, 2.89, 32.19], [-0.42, 0.13, 32.19], [-9.02, 2.88, 32.2], [-4.22, 4.2, 30.8], [-5.04, 1.45, 30.84], [-2.27, 1.94, 30.42], [-6.99, 4.75, 30.99], [-0.58, 2.48, 30.63], [-8.64, 5.21, 30.79], [-3.9, 2.61, 30.15], [-5.5, 5.33, 30.33], [-0.37, 4.07, 29.83], [-8.62, 1.28, 29.88], [-4.33, 2.59, 28.37], [-5.5, 5.32, 28.56], [-0.79, 4.13, 28.05], [-8.39, 1.43, 28.09], [-4.22, 4.34, 27.66], [-5.39, 1.32, 27.51], [-2.51, 4.46, 28.14], [-6.95, 2.13, 27.44], [-0.5, 2.49, 27.74], [-8.99, 5.43, 27.37], [-2.29, 1.23, 27.84], [-4.04, 0.45, 26.73]], "largest_force_eV_per_A": 0.037}, "notes_on_the_results": {"warnings": ["In the slab of CaAl₄O₇, the elements' potentials have shifted from the bulk's by amounts that differ by 0.47 eV, and their mean places its edges.", "CaAl₄O₇'s bare levels, and so the dipole, are those of its partly filled plane, and may be far from a real surface's. So may the line-up, where the crystals hardly bond.", "The joined cell has rearranged, moving an atom of Ca in CaAl₄O₇ by 1.7 Å, and another search could end elsewhere."]}, "run_times": ["structure search with the learned potential PET-MAD and D3 (168 atoms): 547 s on 16 vCPUs (AMD EPYC).", "r²SCAN+rVV10 potentials and edges of a bulk crystal in our DFT code, 2 runs (6 to 24 atoms): 3 to 5 s each on 16 vCPUs (AMD EPYC).", "HSE06 band edges of a bulk crystal in our DFT code, 2 runs (6 to 24 atoms): 5 to 12 s each on 16 vCPUs (AMD EPYC, Intel Xeon).", "r²SCAN+rVV10 relaxation of a slab in our DFT code, 3 runs (72 to 168 atoms): 61 to 173 s each on 16 vCPUs (AMD EPYC, Intel Xeon).", "r²SCAN+rVV10 single point of a slab in our DFT code, 3 runs (72 to 168 atoms): 35 to 136 s each on 16 vCPUs (AMD EPYC, Intel Xeon)."]}